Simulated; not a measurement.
{"material": "Pmn2₁ Cu₂HgSiS₄(110) on Pnnm PtO₂(110)", "family": "junctions of semiconductors and insulators", "design": {"substrate": "PtO2", "film": "Cu2HgSiS4", "fit": 1}, "method": "One abrupt interface between two stoichiometric slabs in vacuum, at 0 K, with the film strained to the substrate. Indices are on the axes of each space group's standard setting. Each crystal was relaxed beforehand in r²SCAN+rVV10 in VASP. The learned potential PET-MAD ranked its faces and endings, and with D3 chose the arrangement, and but for magnetic metals and some other magnets set the film's thinning and inner displacements and each slab's far face, which DFT holds as they are. r²SCAN+rVV10 in our DFT code (PAW, 480 eV, dipole correction) relaxed up to 6 Å on each side of the interface, and the same atoms of each slab alone, for up to three pairs of endings. The values are those of the pair with the highest work of separation less the cost of its two cuts, which is the potential's less what the bare slabs gain in DFT. Band edges are those of the unstrained bulk crystals in HSE06, plus any spin–orbit shift from r²SCAN in VASP, lined up by the atoms' potentials in each slab's middle, and followed to the interface along any field there.", "check_against_measurements": {"summary": "The valence offsets were compared with published measurements on 103 pairs, whatever face was measured, and the conduction offsets on 40, many of them derived from measured gaps. They were 0.91 and 0.93 eV off (root mean square). Half of the valence offsets were within 0.38 eV, but 19 missed by over 1 eV, and the worst by 3.9 eV. Sorted afterwards, those with a face that is said to be made neutral by a partly filled plane, or with a warning of a field, did no better than predicting no change, and those with a gap of over 6 eV were about 1.2 eV off. The work and the dipole are unchecked. About a fifth of the library was added after this comparison: most of its magnets, ordered alloys and semimetals, every crystal of over 24 atoms, and those with Pr, Nd or a noble gas.", "properties": {"valence offset": {"bar": "missed, with a mean error in a change of 0.92 eV, against a bar of 0.35 and 1.76 for predicting no change", "least_change_taken_as_resolved": "0.95 eV"}, "conduction offset": {"bar": "missed, with a mean error in a change of 0.70 eV, against a bar of 0.35 and 1.42 for predicting no change", "least_change_taken_as_resolved": "0.95 eV"}}}, "warnings": ["Nothing tests how far the two crystals would react in time, or whether this interface could be grown. Other faces, endings or oxygen contents can give very different values."], "caution": "Some of these results are doubtful; see the notes after them.", "substrate": {"formula": "PtO2", "space_group": "Pnnm", "lattice_lengths_A": [4.501, 4.525, 3.154], "face": "(110)", "cells_in_the_ending": 1, "outer_planes_before_relaxing": "O, O at 0.9 Å, Pt₂ at 1.2 Å, O at 1.5 Å", "on_the_relaxed_bare_face": "each element's outermost atom lies at a depth of 0.0 Å for O and 1.2 Å for Pt", "hse06_gap_eV": 2.11, "r2scan_rvv10_gap_without_spin_orbit_coupling_eV": 0.87, "spin_orbit_coupling_included": true, "bare_ionisation_energy_eV": 8.43, "bare_electron_affinity_eV": 6.31}, "film": {"formula": "Cu2HgSiS4", "space_group": "Pmn2_1", "lattice_lengths_A": [7.58, 6.42, 6.249], "face": "(110)", "cells_in_the_ending": 1, "outer_planes_before_relaxing": "HgS, CuS at 0.4 Å, CuS at 1.2 Å, SiS at 1.7 Å", "on_the_relaxed_bare_face": "each element's outermost atom lies at a depth of 0.0 Å for S, 0.5 Å for Hg, 1.0 Å for Cu and 1.7 Å for Si", "note": "The lattice lengths are the unstrained crystal's, and the bare levels the strained film's.", "hse06_gap_eV": 1.64, "r2scan_rvv10_gap_without_spin_orbit_coupling_eV": 0.74, "spin_orbit_coupling_included": true, "bare_ionisation_energy_eV": 5.6, "bare_electron_affinity_eV": 3.96}, "fit": "1 cell of Cu₂HgSiS₄(110) on 3 of PtO₂(110), with [001] along [1-10], in 60.4 Å² and 206 atoms; the film is strained by +2.1% and −4.7% in the plane and +1.8% along its normal", "values": {"valence_offset_eV": 0.5, "conduction_offset_eV": 0.03, "work_of_separation_J_per_m2": 1.17, "shortest_distance_across_A": 1.95, "interface_dipole_eV": -2.33, "alignment": "between types I and II, as the two conduction edges are nearly level"}, "standard_errors": {}, "definitions": {"valence_offset_eV": "The film's valence edge less the substrate's.", "conduction_offset_eV": "The film's conduction edge less the substrate's.", "work_of_separation_J_per_m2": "The energy to part the interface into two relaxed slabs, with the film still strained.", "shortest_distance_across_A": "The shortest distance between an atom of the substrate and one of the film.", "interface_dipole_eV": "How far joining raises the film's levels against the substrate's, from where a common vacuum level puts them."}, "search": ["the learned potential PET-MAD, with D3's dispersion, relaxed 32 placings, and has a work of separation of 1.08 J/m² for this one", "PtO₂ ends, before relaxing and in one cell of its face, in O, O at 0.9 Å, Pt₂ at 1.2 Å, O at 1.5 Å", "Cu₂HgSiS₄ ends, before relaxing and in one cell of its face, in HgS, CuS at 0.4 Å, CuS at 1.2 Å, SiS at 1.7 Å"], "other_endings": [], "bonding": "shortest distance across 1.95 Å (Cu–O, the film's atom first); contacts within 1.17 times their covalent radii and 0.7 Å of both atoms' shortest: Cu–O 3.3 per nm² at 1.95–1.98 Å, Hg–O 1.7 per nm² at 2.27 Å, S–Pt 3.3 per nm² at 2.31–2.50 Å, Cu–Pt 1.7 per nm² at 2.51 Å", "structure": {"cell_A": [[0.0, 6.383, 0.0], [-9.463, 0.0, 0.0], [0.0, 0.0, 60.48]], "symbols": "O O Pt Pt O O O O Pt Pt O O O O Pt Pt O O O O Pt Pt O O O O Pt Pt O O O O Pt Pt O O O O Pt Pt O O O O Pt Pt O O O O Pt Pt O O O O Pt Pt O O O O Pt Pt O O O O Pt Pt O O O O Pt Pt O O O O Pt Pt O O O O Pt Pt O O O O Pt Pt O O O O Pt Pt O O O O Pt Pt O O O O Pt Pt O O O O Pt Pt O O O O Pt Pt O O Hg S Cu S Cu S Si S S Si S Cu S Cu S Hg Hg S Cu S Cu S Si S S Si S Cu S Cu S Hg Hg S Cu S Cu S Si S S Si S Cu S Cu S Hg Hg S Cu S Cu S Si S S Si S Cu S Cu S Hg Hg S Cu S Cu S Si S S Si S Cu S Cu S Hg", "substrate_atoms": 126, "positions_from_the_learned_potential_A": [[-6.31, 3.17, 6.99], [-4.73, 5.24, 7.91], [-6.31, 0.07, 8.19], [-4.73, 3.27, 8.19], [-4.73, 1.29, 8.2], [-6.31, 3.43, 9.45], [-6.31, 6.04, 10.19], [-4.73, 1.91, 11.08], [-6.31, 3.13, 11.4], [-4.73, 6.32, 11.4], [-4.73, 4.34, 11.71], [-6.31, 0.24, 12.61], [-6.31, 2.8, 13.38], [-4.73, 5.1, 14.28], [-6.31, 6.32, 14.59], [-4.73, 3.12, 14.59], [-4.73, 1.15, 14.91], [-6.31, 3.45, 15.81], [-6.31, 6.01, 16.57], [-4.73, 1.93, 17.47], [-6.31, 3.14, 17.79], [-4.73, 6.33, 17.79], [-4.73, 4.35, 18.1], [-6.31, 0.28, 19.0], [-6.31, 2.83, 19.77], [-4.73, 5.14, 20.66], [-6.31, 6.35, 20.98], [-4.73, 3.16, 20.98], [-4.73, 1.18, 21.3], [-6.31, 3.48, 22.19], [-6.31, 6.04, 22.96], [-4.73, 1.93, 23.86], [-6.31, 3.15, 24.16], [-4.74, 6.34, 24.16], [-4.73, 4.36, 24.44], [-6.31, 0.24, 25.35], [-6.33, 2.8, 26.11], [-4.75, 5.06, 27.02], [-6.32, 6.26, 27.45], [-4.74, 3.1, 27.3], [-4.74, 1.11, 27.75], [-6.32, 3.35, 28.55], [-3.16, 3.17, 6.99], [-1.58, 5.24, 7.91], [-3.16, 0.07, 8.19], [-1.58, 3.27, 8.19], [-1.58, 1.29, 8.2], [-3.16, 3.43, 9.45], [-3.15, 6.04, 10.19], [-1.58, 1.91, 11.08], [-3.16, 3.13, 11.4], [-1.58, 6.32, 11.4], [-1.58, 4.34, 11.71], [-3.15, 0.24, 12.61], [-3.15, 2.8, 13.38], [-1.58, 5.1, 14.28], [-3.15, 6.32, 14.59], [-1.58, 3.12, 14.59], [-1.58, 1.15, 14.91], [-3.15, 3.45, 15.81], [-3.15, 6.01, 16.57], [-1.58, 1.93, 17.47], [-3.15, 3.14, 17.79], [-1.58, 6.33, 17.79], [-1.58, 4.35, 18.1], [-3.15, 0.28, 19.0], [-3.15, 2.83, 19.77], [-1.58, 5.14, 20.66], [-3.15, 6.35, 20.98], [-1.58, 3.16, 20.98], [-1.58, 1.18, 21.3], [-3.15, 3.48, 22.19], [-3.15, 6.04, 22.96], [-1.57, 1.92, 23.87], [-3.16, 3.14, 24.15], [-1.57, 6.33, 24.18], [-1.58, 4.36, 24.46], [-3.15, 0.24, 25.38], [-3.15, 2.79, 26.1], [-1.56, 5.04, 27.07], [-3.16, 6.24, 27.37], [-1.57, 3.07, 27.33], [-1.6, 1.1, 27.78], [-3.16, 3.31, 28.52], [-0.0, 3.17, 6.99], [-7.89, 5.24, 7.91], [-0.0, 0.07, 8.19], [-7.89, 3.27, 8.19], [-7.89, 1.29, 8.2], [-0.0, 3.43, 9.45], [-9.46, 6.04, 10.19], [-7.89, 1.91, 11.08], [-0.0, 3.13, 11.4], [-7.89, 6.32, 11.4], [-7.89, 4.34, 11.71], [0.0, 0.24, 12.61], [0.0, 2.8, 13.38], [-7.89, 5.1, 14.28], [0.0, 6.32, 14.59], [-7.89, 3.12, 14.59], [-7.89, 1.15, 14.91], [0.0, 3.45, 15.81], [0.0, 6.01, 16.57], [-7.89, 1.93, 17.47], [0.0, 3.14, 17.79], [-7.89, 6.33, 17.79], [-7.89, 4.35, 18.1], [0.0, 0.28, 19.0], [0.0, 2.83, 19.77], [-7.89, 5.14, 20.66], [0.0, 6.35, 20.98], [-7.89, 3.16, 20.98], [-7.89, 1.18, 21.3], [0.0, 3.48, 22.19], [0.0, 6.04, 22.96], [-7.89, 1.93, 23.87], [-0.0, 3.14, 24.16], [-7.88, 6.34, 24.17], [-7.89, 4.36, 24.47], [-9.46, 0.21, 25.44], [-9.46, 2.78, 26.12], [-7.9, 5.06, 27.12], [-0.0, 6.26, 27.47], [-7.9, 3.08, 27.35], [-7.88, 1.11, 27.84], [-9.46, 3.22, 28.61], [-7.56, 4.75, 53.01], [-7.99, 2.41, 53.49], [-6.11, 1.78, 52.44], [-5.47, 6.09, 52.88], [-1.57, 4.81, 51.63], [-1.72, 2.73, 52.3], [-9.3, 1.96, 51.84], [-9.28, 6.19, 51.73], [-4.86, 3.08, 51.17], [-4.98, 5.21, 51.0], [-3.09, 6.07, 50.6], [-2.94, 1.98, 50.54], [-8.65, 2.8, 49.94], [-8.51, 5.09, 49.87], [-6.33, 5.69, 49.4], [-6.33, 1.84, 49.37], [-2.41, 4.98, 48.39], [-2.4, 2.49, 48.4], [-0.24, 1.9, 48.1], [-0.09, 6.01, 47.98], [-5.6, 5.08, 47.34], [-5.59, 2.81, 47.11], [-3.67, 1.95, 46.77], [-3.75, 6.21, 46.6], [-8.88, 3.02, 46.28], [-8.96, 5.15, 46.11], [-7.04, 6.0, 45.78], [-7.02, 1.9, 45.54], [-3.07, 2.82, 44.91], [-2.91, 5.09, 44.78], [-0.75, 5.68, 44.46], [-0.73, 1.84, 44.4], [-6.39, 5.03, 43.5], [-6.37, 2.5, 43.43], [-4.19, 1.9, 43.12], [-4.04, 6.01, 43.0], [-0.09, 5.08, 42.35], [-0.08, 2.81, 42.12], [-7.62, 1.95, 41.78], [-7.7, 6.21, 41.61], [-3.37, 3.02, 41.3], [-3.45, 5.15, 41.13], [-1.52, 6.0, 40.79], [-1.51, 1.9, 40.55], [-7.03, 2.82, 39.92], [-6.87, 5.09, 39.8], [-4.7, 5.68, 39.47], [-4.68, 1.84, 39.42], [-0.88, 5.03, 38.52], [-0.86, 2.5, 38.45], [-8.15, 1.9, 38.13], [-7.99, 6.01, 38.01], [-4.05, 5.08, 37.37], [-4.03, 2.81, 37.14], [-2.11, 1.95, 36.8], [-2.19, 6.21, 36.63], [-7.32, 3.02, 36.32], [-7.4, 5.15, 36.14], [-5.48, 6.0, 35.81], [-5.46, 1.9, 35.57], [-1.52, 2.82, 34.94], [-1.36, 5.09, 34.82], [-8.61, 5.68, 34.46], [-8.64, 1.8, 34.39], [-4.65, 5.13, 33.42], [-4.73, 2.51, 33.67], [-2.59, 2.0, 33.04], [-2.23, 6.14, 32.85], [-8.0, 5.13, 31.51], [-8.06, 2.91, 32.09], [-6.08, 2.17, 32.02], [-6.14, 0.05, 31.61], [-1.53, 3.22, 31.38], [-1.71, 5.27, 30.92], [-9.41, 6.17, 30.0], [-9.4, 2.08, 30.21], [-5.0, 3.54, 30.88], [-6.07, 5.01, 29.6], [-3.38, 5.83, 29.64], [-3.36, 1.77, 30.17]], "relaxed_positions_A": [[-6.31, 3.17, 6.99], [-4.73, 5.24, 7.91], [-6.31, 0.07, 8.19], [-4.73, 3.27, 8.19], [-4.73, 1.29, 8.2], [-6.31, 3.43, 9.45], [-6.31, 6.04, 10.19], [-4.73, 1.91, 11.08], [-6.31, 3.13, 11.4], [-4.73, 6.32, 11.4], [-4.73, 4.34, 11.71], [-6.31, 0.24, 12.61], [-6.31, 2.8, 13.38], [-4.73, 5.1, 14.28], [-6.31, 6.32, 14.59], [-4.73, 3.12, 14.59], [-4.73, 1.15, 14.91], [-6.31, 3.45, 15.81], [-6.31, 6.01, 16.57], [-4.73, 1.93, 17.47], [-6.31, 3.14, 17.79], [-4.73, 6.33, 17.79], [-4.73, 4.35, 18.1], [-6.31, 0.28, 19.0], [-6.31, 2.83, 19.77], [-4.73, 5.14, 20.66], [-6.31, 6.35, 20.98], [-4.73, 3.16, 20.98], [-4.73, 1.18, 21.3], [-6.31, 3.48, 22.19], [-6.31, 6.04, 22.96], [-4.73, 1.94, 23.85], [-6.31, 3.15, 24.16], [-4.74, 6.35, 24.16], [-4.73, 4.36, 24.45], [-6.31, 0.29, 25.34], [-6.32, 2.83, 26.12], [-4.75, 5.1, 26.99], [-6.33, 6.3, 27.42], [-4.74, 3.14, 27.3], [-4.75, 1.15, 27.73], [-6.33, 3.41, 28.55], [-3.16, 3.17, 6.99], [-1.58, 5.24, 7.91], [-3.16, 0.07, 8.19], [-1.58, 3.27, 8.19], [-1.58, 1.29, 8.2], [-3.16, 3.43, 9.45], [-3.15, 6.04, 10.19], [-1.58, 1.91, 11.08], [-3.16, 3.13, 11.4], [-1.58, 6.32, 11.4], [-1.58, 4.34, 11.71], [-3.15, 0.24, 12.61], [-3.15, 2.8, 13.38], [-1.58, 5.1, 14.28], [-3.15, 6.32, 14.59], [-1.58, 3.12, 14.59], [-1.58, 1.15, 14.91], [-3.15, 3.45, 15.81], [-3.15, 6.01, 16.57], [-1.58, 1.93, 17.47], [-3.15, 3.14, 17.79], [-1.58, 6.33, 17.79], [-1.58, 4.35, 18.1], [-3.15, 0.28, 19.0], [-3.15, 2.83, 19.77], [-1.58, 5.14, 20.66], [-3.15, 6.35, 20.98], [-1.58, 3.16, 20.98], [-1.58, 1.18, 21.3], [-3.15, 3.48, 22.19], [-3.15, 6.04, 22.96], [-1.57, 1.93, 23.86], [-3.16, 3.15, 24.16], [-1.57, 6.34, 24.18], [-1.58, 4.36, 24.47], [-3.15, 0.26, 25.37], [-3.16, 2.81, 26.11], [-1.56, 5.08, 27.03], [-3.16, 6.27, 27.36], [-1.57, 3.11, 27.33], [-1.6, 1.14, 27.75], [-3.15, 3.36, 28.52], [-0.0, 3.17, 6.99], [-7.89, 5.24, 7.91], [-0.0, 0.07, 8.19], [-7.89, 3.27, 8.19], [-7.89, 1.29, 8.2], [-0.0, 3.43, 9.45], [-9.46, 6.04, 10.19], [-7.89, 1.91, 11.08], [-0.0, 3.13, 11.4], [-7.89, 6.32, 11.4], [-7.89, 4.34, 11.71], [0.0, 0.24, 12.61], [0.0, 2.8, 13.38], [-7.89, 5.1, 14.28], [0.0, 6.32, 14.59], [-7.89, 3.12, 14.59], [-7.89, 1.15, 14.91], [0.0, 3.45, 15.81], [0.0, 6.01, 16.57], [-7.89, 1.93, 17.47], [0.0, 3.14, 17.79], [-7.89, 6.33, 17.79], [-7.89, 4.35, 18.1], [0.0, 0.28, 19.0], [0.0, 2.83, 19.77], [-7.89, 5.14, 20.66], [0.0, 6.35, 20.98], [-7.89, 3.16, 20.98], [-7.89, 1.18, 21.3], [0.0, 3.48, 22.19], [0.0, 6.04, 22.96], [-7.89, 1.94, 23.85], [0.0, 3.14, 24.17], [-7.88, 6.34, 24.17], [-7.89, 4.36, 24.48], [-9.46, 0.22, 25.42], [-9.46, 2.77, 26.13], [-7.91, 5.1, 27.07], [-0.01, 6.29, 27.47], [-7.9, 3.13, 27.34], [-7.87, 1.15, 27.81], [-9.46, 3.27, 28.61], [-7.55, 4.74, 53.0], [-7.98, 2.4, 53.48], [-6.1, 1.77, 52.43], [-5.46, 6.08, 52.88], [-1.56, 4.8, 51.63], [-1.71, 2.72, 52.3], [-9.29, 1.95, 51.83], [-9.27, 6.18, 51.72], [-4.85, 3.07, 51.16], [-4.97, 5.2, 50.99], [-3.07, 6.06, 50.59], [-2.93, 1.97, 50.54], [-8.64, 2.79, 49.93], [-8.5, 5.08, 49.86], [-6.32, 5.69, 49.4], [-6.32, 1.83, 49.37], [-2.4, 4.97, 48.38], [-2.39, 2.48, 48.39], [-0.23, 1.89, 48.09], [-0.08, 6.0, 47.97], [-5.59, 5.07, 47.33], [-5.58, 2.8, 47.1], [-3.66, 1.94, 46.76], [-3.74, 6.2, 46.59], [-8.87, 3.01, 46.28], [-8.95, 5.14, 46.11], [-7.02, 5.99, 45.77], [-7.01, 1.89, 45.53], [-3.06, 2.81, 44.9], [-2.9, 5.08, 44.78], [-0.74, 5.67, 44.45], [-0.72, 1.83, 44.39], [-6.38, 5.02, 43.49], [-6.36, 2.49, 43.43], [-4.18, 1.89, 43.11], [-4.03, 6.0, 42.99], [-0.08, 5.07, 42.35], [-0.07, 2.8, 42.11], [-7.61, 1.94, 41.78], [-7.69, 6.2, 41.61], [-3.36, 3.01, 41.29], [-3.44, 5.14, 41.12], [-1.51, 5.99, 40.79], [-1.49, 1.89, 40.55], [-7.02, 2.81, 39.91], [-6.86, 5.08, 39.79], [-4.69, 5.67, 39.47], [-4.67, 1.83, 39.41], [-0.87, 5.02, 38.51], [-0.85, 2.49, 38.44], [-8.14, 1.89, 38.12], [-7.98, 6.0, 38.0], [-4.04, 5.07, 37.36], [-4.02, 2.8, 37.13], [-2.1, 1.94, 36.79], [-2.18, 6.2, 36.62], [-7.31, 3.01, 36.31], [-7.39, 5.14, 36.14], [-5.47, 5.99, 35.8], [-5.45, 1.89, 35.56], [-1.5, 2.81, 34.93], [-1.34, 5.08, 34.81], [-8.6, 5.67, 34.45], [-8.63, 1.79, 34.39], [-4.67, 5.14, 33.43], [-4.75, 2.5, 33.65], [-2.61, 1.98, 33.05], [-2.23, 6.14, 32.84], [-7.99, 5.13, 31.42], [-8.06, 2.92, 32.06], [-6.08, 2.2, 31.98], [-6.13, 0.07, 31.56], [-1.53, 3.25, 31.4], [-1.73, 5.29, 30.9], [-9.43, 6.2, 29.97], [-9.4, 2.09, 30.19], [-4.97, 3.57, 30.87], [-6.06, 5.05, 29.58], [-3.4, 5.87, 29.62], [-3.31, 1.81, 30.16]], "largest_force_eV_per_A": 0.016}, "notes_on_the_results": {"warnings": ["Alone, the slab of PtO₂ has states deep in its gap, as a face that isn't fully reconstructed does. Its bare levels, the dipole and the work may therefore be far from a real surface's, and so may the line-up where the crystals hardly bond.", "The joined cell has next to no gap in r²SCAN, so the offsets depend on how the states there are filled.", "The joined cell has rearranged, moving an atom of S in Cu₂HgSiS₄ by 1.3 Å, and another search could end elsewhere.", "The crystals have begun to react or mix, and the values include that. These atoms have lost at least half of their shortest bonds to their own crystal, and are bonded to the other: 1 S of Cu₂HgSiS₄ (from Cu to Pt)."]}, "run_times": ["structure search with the learned potential PET-MAD and D3 (206 atoms): 579 s on 16 vCPUs (AMD EPYC).", "r²SCAN+rVV10 potentials and edges of a bulk crystal in our DFT code, 2 runs (6 to 16 atoms): 5 to 8 s each on 16 vCPUs (AMD EPYC).", "HSE06 band edges of a bulk crystal in our DFT code, 2 runs (6 to 16 atoms): 6 to 9 s each on 16 vCPUs (AMD EPYC).", "r²SCAN+rVV10 relaxation of a slab in our DFT code, 3 runs (80 to 206 atoms): 68 to 1,179 s each on 16 vCPUs (AMD EPYC, Intel Xeon).", "r²SCAN+rVV10 single point of a slab in our DFT code, 3 runs (80 to 206 atoms): 34 to 275 s each on 16 vCPUs (AMD EPYC, Intel Xeon)."]}